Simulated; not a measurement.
{"material": "amorphous Ge₃₆Si₉Te₂₈.₆Se₂₆.₄", "family": "chalcogenide glasses", "design": {"Ge": 36, "As": 0, "Sb": 0, "Si": 9, "Ga": 0, "chalcogens": {"Te": 52, "Se": 48}}, "nominal_atomic_percent": {"Ge": 36, "Si": 9, "Te": 28.6, "Se": 26.4}, "method": "One small cell of this glass, which a learned potential quenched from the melt. r²SCAN-D3 in the DFT code relaxed the atoms without spin, in a cell whose volume the potential had set, and HSE06 was run on the result. A gap lies between a cell's highest filled and lowest empty levels at Γ. The gap without tail states leaves about four orbitals per hundred atoms out of each band. The formation energy is from the elements' crystals, with no correction. The quench is many orders of magnitude faster than any real melt's, and the glass has no hydrogen or pores, so a deposited film may be denser or lighter. This composition may crystallise or unmix when it is really melted. In tests r²SCAN-D3 lowered the potential's resting cells by 20 to 75 meV/atom, so the potential's structures are approximate.", "check_against_measurements": "None of these values has been checked against measurements.", "atoms_in_the_cell": {"Ge": 29, "Se": 21, "Si": 7, "Te": 23}, "shows_crystalline_order": false, "formation_energy_ev_per_atom": -0.083, "r2scan_gap_ev": 0.618, "r2scan_gap_without_tail_states_ev": 1.317, "hse06_gap_ev": 0.935, "hse06_gap_without_tail_states_ev": 1.698, "relaxation": {"converged": true, "steps": 12, "energy_change_ev": -2.325, "largest_force_left_ev_per_angstrom": 0.048}, "structure_from_the_learned_potential": {"cubic_cell_side_angstrom": 13.477, "positions_angstrom": {"Ge": [[13.091, 11.121, 4.954], [5.564, 10.608, 3.782], [6.421, 3.279, 5.623], [11.97, 1.821, 4.697], [5.265, 12.872, 7.408], [8.165, 8.54, 6.555], [12.406, 9.846, 9.047], [6.369, 3.695, 2.01], [11.649, 2.083, 1.625], [2.145, 11.62, 5.241], [4.355, 7.87, 12.45], [12.037, 9.62, 11.479], [6.622, 8.581, 0.019], [4.447, 5.877, 9.286], [9.896, 8.689, 12.556], [2.843, 8.037, 1.379], [7.911, 11.393, 3.031], [3.211, 0.17, 12.829], [13.336, 5.722, 3.276], [12.303, 4.606, 12.465], [2.321, 10.501, 1.257], [7.675, 5.889, 11.663], [13.316, 10.917, 1.312], [9.082, 1.427, 8.447], [6.845, 1.384, 7.344], [4.476, 5.89, 4.286], [9.682, 6.749, 8.089], [11.465, 9.11, 4.216], [2.835, 2.538, 4.275]], "Se": [[0.376, 11.706, 8.587], [4.068, 3.987, 6.022], [3.209, 11.268, 12.634], [12.18, 1.977, 12.495], [4.786, 12.402, 9.77], [6.914, 10.701, 7.339], [8.244, 6.748, 0.376], [2.106, 1.364, 11.072], [8.84, 3.78, 11.571], [10.541, 10.673, 7.721], [1.788, 0.937, 1.116], [7.826, 5.068, 8.095], [1.162, 4.393, 13.292], [6.162, 1.657, 3.652], [3.134, 9.98, 6.755], [12.63, 12.447, 3.035], [2.108, 5.17, 9.654], [6.964, 5.169, 3.975], [5.871, 7.577, 6.34], [3.485, 11.819, 3.1], [5.822, 2.429, 9.304]], "Si": [[6.177, 0.543, 10.561], [12.209, 12.107, 7.04], [0.973, 2.185, 12.864], [1.587, 7.357, 9.952], [8.501, 1.418, 3.649], [9.213, 3.709, 9.314], [5.283, 9.775, 6.061]], "Te": [[12.459, 11.937, 12.555], [3.847, 8.586, 9.879], [5.683, 0.975, 13.008], [8.747, 8.965, 3.918], [5.057, 5.315, 11.977], [8.629, 13.329, 10.473], [8.463, 8.064, 10.26], [5.375, 8.356, 2.411], [0.444, 7.906, 12.16], [3.721, 4.327, 2.122], [11.631, 1.08, 7.438], [1.869, 7.599, 3.885], [12.047, 8.639, 1.656], [8.239, 10.656, 13.331], [0.101, 7.784, 7.963], [11.446, 4.721, 8.894], [0.45, 3.705, 5.127], [11.1, 4.734, 1.447], [11.594, 6.664, 5.145], [8.986, 12.871, 5.045], [9.714, 3.348, 4.734], [9.146, 1.134, 1.245], [2.76, 0.406, 6.478]]}}, "structure_relaxed_by_dft": {"cubic_cell_side_angstrom": 13.477, "positions_angstrom": {"Ge": [[12.862, 11.38, 4.986], [5.487, 10.636, 3.795], [6.254, 3.094, 5.409], [11.9, 1.612, 4.935], [5.149, 13.033, 7.033], [8.016, 8.672, 6.738], [12.405, 9.849, 9.18], [6.365, 3.874, 1.962], [11.876, 2.392, 1.645], [1.928, 11.638, 5.292], [4.155, 7.603, 12.451], [11.935, 9.47, 11.597], [6.379, 8.366, 0.09], [4.682, 5.93, 9.033], [9.935, 8.291, 12.848], [2.57, 7.794, 1.6], [7.869, 11.572, 2.956], [3.267, 0.001, 12.789], [13.094, 5.671, 3.664], [12.553, 4.779, 12.173], [2.287, 10.372, 1.502], [7.624, 5.754, 11.804], [13.374, 11.096, 1.365], [9.114, 1.604, 8.453], [6.921, 1.519, 7.265], [4.329, 5.78, 4.295], [10.191, 6.826, 8.367], [11.422, 9.243, 4.261], [2.68, 2.354, 4.125]], "Se": [[0.302, 11.786, 8.78], [3.958, 3.654, 5.928], [3.523, 11.084, 13.059], [12.224, 2.001, 12.588], [4.727, 12.719, 9.445], [6.774, 10.758, 7.394], [7.759, 6.413, 0.632], [2.053, 0.898, 10.939], [9.024, 3.862, 11.636], [10.554, 10.619, 7.834], [1.872, 0.954, 0.996], [8.209, 5.259, 8.051], [1.49, 4.277, 12.495], [6.31, 1.603, 3.45], [2.974, 10.007, 6.714], [12.569, 12.674, 2.975], [2.261, 5.298, 9.025], [6.958, 5.079, 4.216], [5.766, 7.654, 6.33], [3.368, 11.85, 3.251], [6.057, 2.7, 9.242]], "Si": [[6.189, 0.705, 10.373], [12.138, 12.172, 7.239], [1.035, 2.081, 12.621], [1.663, 7.356, 9.715], [8.692, 1.469, 3.597], [9.422, 3.852, 9.342], [5.156, 9.822, 6.079]], "Te": [[12.853, 11.818, 12.402], [3.97, 8.533, 9.868], [5.681, 1.007, 12.848], [8.718, 9.155, 3.979], [5.068, 5.135, 11.735], [8.593, 13.363, 10.336], [8.487, 7.86, 10.483], [5.178, 8.268, 2.546], [0.395, 7.638, 11.984], [3.687, 4.39, 2.052], [11.683, 1.168, 7.724], [1.566, 7.368, 4.151], [12.092, 8.83, 1.759], [8.175, 10.283, 13.443], [0.082, 7.931, 7.89], [11.806, 4.642, 9.001], [0.336, 3.6, 5.156], [11.717, 5.155, 1.467], [11.251, 6.752, 5.183], [8.942, 12.954, 5.094], [9.866, 3.359, 4.797], [9.383, 1.412, 1.204], [2.185, 0.468, 6.435]]}}, "run_times": ["a learned potential's quench at 0.5 K/ps in LAMMPS, 4 melts to a run, 4 runs (399 to 401 atoms): 5,424 to 5,982 s each on 4 vCPUs (AMD EPYC).", "a learned potential's quench of 6 small cells in LAMMPS (80 atoms): 209 s on 4 vCPUs (AMD EPYC).", "r²SCAN-D3 relaxation, 6 runs (78 to 81 atoms): 91 to 453 s each on 16 vCPUs (AMD EPYC, Intel Xeon).", "r²SCAN-D3 single point, 6 runs (78 to 81 atoms): 9 to 19 s each on 16 vCPUs (AMD EPYC, Intel Xeon).", "HSE06 single point, 6 runs (78 to 81 atoms): 24 to 54 s each on 16 vCPUs (AMD EPYC, Intel Xeon)."]}